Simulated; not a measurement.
{"material": "P6₃/mmc Pt₂Si₃(0001) on Pn-3m Cu₂O(111)", "family": "metals on semiconductors and insulators", "design": {"substrate": "Cu2O", "film": "Pt2Si3", "fit": 1}, "method": "One abrupt interface between two stoichiometric slabs in vacuum, at 0 K, with the film strained to the substrate. Indices are on the axes of each space group's standard setting. Each crystal was relaxed beforehand in r²SCAN+rVV10 in VASP. The learned potential PET-MAD ranked its faces and endings, and with D3 chose the arrangement, and but for magnetic metals and some other magnets set the film's thinning and inner displacements and each slab's far face, which DFT holds as they are. r²SCAN+rVV10 in our DFT code (PAW, 480 eV, dipole correction) relaxed up to 6 Å on each side of the interface, and the same atoms of each slab alone, for up to three pairs of endings. The values are those of the pair with the highest work of separation less the cost of its two cuts, which is the potential's less what the bare slabs gain in DFT. Band edges are those of the unstrained bulk crystals in HSE06, plus any spin–orbit shift from r²SCAN in VASP, lined up by the atoms' potentials in each slab's middle, and followed to the interface along any field there.", "check_against_measurements": {"summary": "The barriers were compared with published measurements on 249 pairs, whatever face was measured and with a pair's two barriers related by its measured gap, and were 0.45 eV off for electrons and 0.53 for holes (root mean square), with the largest misses on wide gaps. Their differences between two substrates under one metal beat predicting none, though for electrons only narrowly without the gaps of over 5 eV, but those between two metals on one substrate didn't: they were 0.44 eV off against 0.38, though 70% of those measured at 0.2 eV or more had the right sign. The works were compared with those of 62 pairs, mostly from liquid drops on ceramics or glass and then raised by 28% (the median by which the solid metals' calculated surface energies exceed their liquids' measured surface tensions), and were 0.76 J/m² too high on average, most of all on nitrides, SiC and diamond, and their differences were worse than predicting none (1.04 against 0.54 J/m²). The dipole is unchecked. Where two metals' barriers were calculated to differ by 0.65 eV or more, the measured difference was typically a third of that, so a ranking of metals is the calculation's, and may not hold in real contacts. The 25 electron barriers that were calculated at 0.6 eV or less, with 1.5 eV or more for holes, were 0.5 eV too low on average. About a fifth of the library was added after this comparison: most of its magnets, ordered alloys and semimetals, every crystal of over 24 atoms, and those with Pr, Nd or a noble gas. Eleven electron barriers with those metals, seven of them Cr's, were then 0.77 eV off, or 0.43 without Cr on BN, which was 2.2 eV too low. Three more were stopped unfinished.", "properties": {"electron barrier": {"bar": "missed, with an error in a change of substrate of 0.63 eV, against a bar of 0.40 and 1.31 for predicting no change", "least_change_taken_as_resolved": "0.65 eV"}, "hole barrier": {"bar": "missed, with an error in a change of substrate of 0.80 eV, against a bar of 0.40 and 1.71 for predicting no change", "least_change_taken_as_resolved": "0.8 eV"}}, "failed": {"a barrier's change between two metals on one substrate": "an error of 0.44 eV, against a bar of 0.40 and 0.38 for predicting no change", "work of separation": "an error in a change of 1.04 J/m², against a bar of 0.45 and 0.54 for predicting no change"}}, "known_limit": "Against measurements of liquid metals on crystals with a gap, this method's works of separation did worse than predicting no change. They are those of ideal, clean faces, and can be many times the measured ones, above all on diamond, SiC and nitrides.", "warnings": ["Nothing tests how far the two crystals would react in time, or whether this interface could be grown. Other faces, endings or oxygen contents can give very different values."], "caution": "Some of these results are doubtful; see the notes after them.", "substrate": {"formula": "Cu2O", "space_group": "Pn-3m", "lattice_lengths_A": [4.24, 4.24, 4.24], "face": "(111)", "cells_in_the_ending": 1, "outer_planes_before_relaxing": "O, Cu₄ at 0.6 Å, O at 1.2 Å, O at 2.4 Å", "on_the_relaxed_bare_face": "each element's outermost atom lies at a depth of 0.0 Å for O and 0.7 Å for Cu", "hse06_gap_eV": 1.95, "r2scan_rvv10_gap_without_spin_orbit_coupling_eV": 0.79, "spin_orbit_coupling_included": true, "bare_ionisation_energy_eV": 5.72, "bare_electron_affinity_eV": 3.77}, "film": {"formula": "Pt2Si3", "space_group": "P6_3/mmc", "lattice_lengths_A": [3.903, 3.903, 12.003], "face": "(0001)", "cells_in_the_ending": 1, "outer_planes_before_relaxing": "Si, Pt at 0.9 Å, Si at 2.2 Å", "on_the_relaxed_bare_face": "each element's outermost atom lies at a depth of 0.0 Å for Si and 0.6 Å for Pt", "note": "The lattice lengths are the unstrained crystal's, and the bare levels the strained film's.", "bare_work_function_eV": 4.53}, "fit": "7 cells of Pt₂Si₃(0001) on 3 of Cu₂O(111), with [1-540] along [1-21], in 93.4 Å² and 232 atoms; the film is strained by +0.6% and +0.6% in the plane and −0.3% along its normal", "values": {"electron_barrier_eV": 1.07, "hole_barrier_eV": 0.89, "work_of_separation_J_per_m2": 2.23, "shortest_distance_across_A": 1.64, "interface_dipole_eV": -0.31}, "standard_errors": {"work_of_separation_J_per_m2": 0.09, "electron_barrier_eV": 0.1, "hole_barrier_eV": 0.1, "interface_dipole_eV": 0.05, "shortest_distance_across_A": 0.02}, "definitions": {"electron_barrier_eV": "The substrate's conduction edge less the Fermi level.", "hole_barrier_eV": "The Fermi level less the substrate's valence edge.", "work_of_separation_J_per_m2": "The energy to part the interface into two relaxed slabs, with the film still strained.", "shortest_distance_across_A": "The shortest distance between an atom of the substrate and one of the film.", "interface_dipole_eV": "How far joining raises the film's levels against the substrate's, from where a common vacuum level puts them.", "standard_errors": "Rough allowances for tied endings, a field in a slab, charge in r²SCAN's bands or a semimetal's gap on the k-mesh. They aren't statistical, and leave out the method's own error."}, "search": ["the learned potential PET-MAD, with D3's dispersion, relaxed 48 placings of 3 pairs of endings, and has a work of separation of 2.22 J/m² for this one", "Cu₂O ends, before relaxing and in one cell of its face, in O, Cu₄ at 0.6 Å, O at 1.2 Å, O at 2.4 Å", "Pt₂Si₃ ends, before relaxing and in one cell of its face, in Si, Pt at 0.9 Å, Si at 2.2 Å"], "other_endings": ["in the same DFT with Pt₂Si₃ ending in Si, Pt at 1.4 Å, Si at 2.2 Å, which ranks 0.26 J/m² behind: electron barrier 0.87 eV, hole barrier 1.08 eV, dipole −0.41 eV and work of separation 2.05 J/m², with a bare work function of 4.24 eV for Pt₂Si₃ and Si–O nearest across (its joined cell's furthest atom, of O, moved 1.36 Å; less sure, for a rearranged joined cell, a rearranged bare slab and the start of a reaction or of mixing)", "in the same DFT with Pt₂Si₃ ending in Pt, Si at 0.9 Å, Si at 2.4 Å, which ranks 0.42 J/m² behind: electron barrier 1.12 eV, hole barrier 0.83 eV, dipole −0.50 eV and work of separation 1.87 J/m², with a bare work function of 4.40 eV for Pt₂Si₃ and Si–Cu nearest across (its joined cell's furthest atom, of O, moved 1.22 Å; less sure, for a rearranged joined cell and a rearranged bare slab)", "another pair of endings ties with the first, in this ranking or in the potential's alone, so its values could have come first"], "bonding": "shortest distance across 1.64 Å (Si–O, the film's atom first); contacts within 1.17 times their covalent radii and 0.7 Å of both atoms' shortest: Si–O 3.2 per nm² at 1.64–1.71 Å, Si–Cu 10.7 per nm² at 2.23–2.50 Å, Pt–Cu 8.6 per nm² at 2.52–2.86 Å", "structure": {"cell_A": [[0.0, 10.385, 0.0], [-8.994, -5.193, 0.0], [0.0, 0.0, 46.08]], "symbols": "O Cu Cu Cu Cu O O Cu Cu Cu Cu O O Cu Cu Cu Cu O O Cu Cu Cu Cu O O Cu Cu Cu Cu O O Cu Cu Cu Cu O O Cu Cu Cu Cu O O Cu Cu Cu Cu O O Cu Cu Cu Cu O O Cu Cu Cu Cu O O Cu Cu Cu Cu O O Cu Cu Cu Cu O O Cu Cu Cu Cu O O Cu Cu Cu Cu O O Cu Cu Cu Cu O O Cu Cu Cu Cu O O Cu Cu Cu Cu O O Cu Cu Cu Cu O O Cu Cu Cu Cu O O Cu Cu Cu Cu O O Cu Cu Cu Cu O O Cu Cu Cu Cu O O Cu Cu Cu Cu O O Cu Cu Cu Cu O O Cu Cu Cu Cu O O Cu Cu Cu Cu O O Cu Cu Cu Cu O Si Pt Si Pt Si Si Pt Si Pt Si Si Pt Si Pt Si Si Pt Si Pt Si Si Pt Si Pt Si Si Pt Si Pt Si Si Pt Si Pt Si Si Pt Si Pt Si Si Pt Si Pt Si Si Pt Si Pt Si Si Pt Si Pt Si Si Pt Si Pt Si Si Pt Si Pt Si Si Pt Si Pt Si", "substrate_atoms": 162, "positions_from_the_learned_potential_A": [[-3.0, 1.22, 6.97], [-5.92, 2.36, 7.86], [-1.5, 0.46, 7.64], [-4.47, 0.42, 7.62], [-3.03, 2.9, 7.63], [-5.99, -0.5, 8.12], [-6.01, 3.45, 9.41], [-5.99, -0.23, 9.96], [-4.52, 2.62, 10.09], [-7.49, 2.6, 10.07], [-3.0, -0.02, 9.99], [-3.01, 1.71, 10.59], [-6.0, 0.0, 11.79], [-3.0, 1.73, 12.4], [-7.49, 4.33, 12.4], [-4.5, 4.33, 12.4], [-6.0, 1.73, 12.4], [-6.0, 3.46, 13.02], [-3.0, 1.73, 14.24], [-6.0, 3.46, 14.85], [-1.5, 0.87, 14.85], [-4.5, 0.87, 14.85], [-3.0, 3.46, 14.85], [-6.0, 0.0, 15.46], [-6.0, 3.46, 16.69], [-6.0, 0.0, 17.3], [-4.5, 2.6, 17.3], [-7.49, 2.6, 17.3], [-3.0, 0.0, 17.3], [-3.0, 1.73, 17.91], [-6.0, 0.0, 19.14], [-3.0, 1.73, 19.75], [-7.49, 4.33, 19.75], [-4.5, 4.33, 19.75], [-6.0, 1.73, 19.75], [-6.0, 3.46, 20.36], [-3.0, 1.73, 21.58], [-6.0, 3.46, 22.2], [-1.5, 0.87, 22.2], [-4.5, 0.87, 22.2], [-3.0, 3.46, 22.2], [-6.0, 0.0, 22.71], [-6.16, 3.6, 24.03], [-5.89, -0.3, 24.49], [-4.64, 2.66, 24.41], [-7.58, 2.58, 24.58], [-2.97, -0.02, 24.47], [-3.07, 1.82, 24.73], [-5.79, -0.53, 26.27], [-3.04, 1.77, 26.6], [-7.24, 4.65, 27.3], [-4.83, 4.89, 27.45], [-6.03, 1.31, 26.44], [-6.57, 2.76, 27.42], [-5.99, 6.42, 6.97], [-8.92, -2.83, 7.86], [-4.5, 5.65, 7.64], [-7.47, 5.62, 7.62], [-6.02, -2.29, 7.63], [-8.99, 4.69, 8.12], [-0.01, 3.45, 9.41], [-8.99, 4.96, 9.96], [-7.52, -2.58, 10.09], [-1.5, 2.6, 10.07], [-6.0, 5.17, 9.99], [-6.01, 6.9, 10.59], [0.0, 0.0, 11.79], [-6.0, -3.46, 12.4], [-1.5, 4.33, 12.4], [-7.49, -0.87, 12.4], [-0.0, 1.73, 12.4], [-0.0, 3.46, 13.02], [-6.0, -3.46, 14.24], [-0.0, 3.46, 14.85], [-4.5, 6.06, 14.85], [-7.49, 6.06, 14.85], [-6.0, -1.73, 14.85], [0.0, 0.0, 15.46], [-8.99, -1.73, 16.69], [0.0, 0.0, 17.3], [-7.49, -2.6, 17.3], [-1.5, 2.6, 17.3], [-6.0, 5.19, 17.3], [-6.0, -3.46, 17.91], [0.0, 0.0, 19.14], [-6.0, -3.46, 19.75], [-1.5, 4.33, 19.75], [-7.49, -0.87, 19.75], [-8.99, -3.46, 19.75], [-8.99, -1.73, 20.36], [-6.0, -3.46, 21.58], [-8.99, -1.73, 22.2], [-4.5, 6.06, 22.2], [-7.49, -4.33, 22.2], [-6.0, -1.73, 22.2], [-8.99, 5.19, 22.79], [-8.87, -1.76, 24.01], [-8.9, 5.24, 24.62], [-7.39, -2.64, 24.69], [-1.46, 2.61, 24.38], [-6.04, 5.27, 24.79], [-5.94, -3.43, 25.52], [-8.83, -5.05, 26.42], [-6.33, -3.28, 27.45], [-2.38, 4.08, 27.52], [-7.52, -0.97, 26.81], [-0.05, 1.94, 26.85], [-0.25, 3.75, 27.42], [-8.99, 1.22, 6.97], [-2.93, 7.55, 7.86], [-7.5, 0.46, 7.64], [-1.48, 5.62, 7.62], [-0.03, 8.1, 7.63], [-3.0, 4.69, 8.12], [-3.01, 8.64, 9.41], [-2.99, 4.96, 9.96], [-1.53, 7.81, 10.09], [-4.49, -2.59, 10.07], [-0.01, 5.17, 9.99], [-0.01, 6.9, 10.59], [-3.0, 5.19, 11.79], [-8.99, 1.73, 12.4], [-4.5, -0.87, 12.4], [-1.5, -0.87, 12.4], [-3.0, 6.92, 12.4], [-3.0, -1.73, 13.02], [-8.99, 1.73, 14.24], [-3.0, -1.73, 14.85], [-7.49, 0.87, 14.85], [-1.5, 6.06, 14.85], [-0.0, 8.65, 14.85], [-3.0, 5.19, 15.46], [-3.0, 8.65, 16.69], [-3.0, 5.19, 17.3], [-1.5, 7.79, 17.3], [-4.5, -2.6, 17.3], [0.0, 5.19, 17.3], [-8.99, 1.73, 17.91], [-3.0, 5.19, 19.14], [-8.99, 1.73, 19.75], [-4.5, -0.87, 19.75], [-1.5, -0.87, 19.75], [-3.0, 6.92, 19.75], [-3.0, 8.65, 20.36], [0.0, 6.92, 21.58], [-3.0, 8.65, 22.2], [-7.49, 0.87, 22.2], [-1.5, 6.06, 22.2], [0.0, 8.65, 22.2], [-3.0, 5.19, 22.83], [-2.95, 8.57, 24.04], [-3.14, 5.31, 24.67], [-1.44, 7.68, 24.61], [-4.45, 7.74, 24.76], [-8.87, -0.02, 24.58], [-8.96, 1.64, 25.32], [-3.25, 5.44, 26.48], [-8.82, 1.43, 27.24], [-4.13, -0.4, 27.25], [-1.68, -0.18, 27.08], [-3.48, 7.28, 27.29], [-1.56, 8.2, 27.2], [-1.36, 3.75, 39.11], [-8.19, -0.69, 38.47], [-0.98, 5.96, 37.34], [-8.75, -0.89, 35.75], [-1.87, 3.57, 34.91], [-8.64, -0.82, 33.37], [-1.72, 3.67, 32.52], [-1.45, 5.89, 31.54], [-2.11, 3.01, 29.86], [-0.03, 4.2, 29.06], [-3.93, 0.79, 39.11], [-1.77, 1.53, 38.47], [-3.55, 3.0, 37.34], [-2.33, 1.34, 35.75], [-4.44, 0.6, 34.91], [-2.2, 1.37, 33.31], [-4.35, 0.6, 32.47], [-4.39, 2.54, 30.73], [-5.04, 0.32, 29.7], [-2.9, 1.08, 28.7], [-0.08, 0.04, 39.11], [-6.91, 5.99, 38.47], [-8.69, -2.94, 37.34], [-7.47, 5.79, 35.75], [-0.58, -0.14, 34.91], [-7.34, 5.73, 33.36], [-0.44, -0.17, 32.5], [-0.15, 2.14, 31.13], [-0.94, 0.11, 29.79], [-7.64, -4.38, 29.17], [-6.5, -2.18, 39.11], [-4.34, -1.43, 38.47], [-6.12, 0.03, 37.34], [-4.9, -1.63, 35.75], [-7.01, -2.36, 34.91], [-4.92, -1.57, 33.36], [-7.04, -2.42, 32.52], [-6.64, -0.19, 31.46], [-6.94, -2.16, 29.78], [-4.73, -2.0, 28.86], [-2.65, 7.46, 39.11], [-0.49, 8.21, 38.47], [-2.26, -0.71, 37.34], [-1.04, 8.01, 35.75], [-3.15, 7.28, 34.91], [-0.98, 8.03, 33.35], [-3.18, 7.39, 32.59], [-2.98, -0.9, 30.79], [-3.02, 7.05, 29.94], [-1.27, 8.27, 28.82], [-7.79, 1.53, 39.11], [-5.63, 2.28, 38.47], [-7.4, 3.74, 37.34], [-6.18, 2.08, 35.75], [-8.29, 1.34, 34.91], [-6.06, 2.1, 33.34], [-8.19, 1.39, 32.47], [-8.17, 3.59, 30.8], [-8.88, 1.41, 29.74], [-6.64, 2.08, 28.95], [-5.22, 4.5, 39.11], [-3.06, 5.24, 38.47], [-4.83, 6.7, 37.34], [-3.61, 5.04, 35.75], [-5.72, 4.31, 34.91], [-3.5, 5.08, 33.35], [-5.56, 4.3, 32.52], [-5.32, 6.53, 31.07], [-6.01, 4.34, 29.85], [-3.61, 4.79, 29.44]], "relaxed_positions_A": [[-3.0, 1.22, 6.97], [-5.92, 2.36, 7.86], [-1.5, 0.46, 7.64], [-4.47, 0.42, 7.62], [-3.03, 2.9, 7.63], [-5.99, -0.5, 8.12], [-6.01, 3.45, 9.41], [-5.99, -0.23, 9.96], [-4.52, 2.62, 10.09], [-7.49, 2.6, 10.07], [-3.0, -0.02, 9.99], [-3.01, 1.71, 10.59], [-6.0, 0.0, 11.79], [-3.0, 1.73, 12.4], [-7.49, 4.33, 12.4], [-4.5, 4.33, 12.4], [-6.0, 1.73, 12.4], [-6.0, 3.46, 13.02], [-3.0, 1.73, 14.24], [-6.0, 3.46, 14.85], [-1.5, 0.87, 14.85], [-4.5, 0.87, 14.85], [-3.0, 3.46, 14.85], [-6.0, 0.0, 15.46], [-6.0, 3.46, 16.69], [-6.0, 0.0, 17.3], [-4.5, 2.6, 17.3], [-7.49, 2.6, 17.3], [-3.0, 0.0, 17.3], [-3.0, 1.73, 17.91], [-6.0, 0.0, 19.14], [-3.0, 1.73, 19.75], [-7.49, 4.33, 19.75], [-4.5, 4.33, 19.75], [-6.0, 1.73, 19.75], [-6.0, 3.46, 20.36], [-3.0, 1.73, 21.58], [-6.0, 3.46, 22.2], [-1.5, 0.87, 22.2], [-4.5, 0.87, 22.2], [-3.0, 3.46, 22.2], [-6.0, 0.0, 22.71], [-6.13, 3.6, 24.03], [-5.86, -0.33, 24.48], [-4.62, 2.66, 24.43], [-7.58, 2.58, 24.56], [-2.96, -0.03, 24.52], [-3.04, 1.81, 24.75], [-5.75, -0.54, 26.26], [-2.88, 1.74, 26.62], [-7.21, 4.71, 27.42], [-4.81, 5.04, 27.44], [-6.05, 1.29, 26.38], [-6.5, 2.81, 27.31], [-5.99, 6.42, 6.97], [-8.92, -2.83, 7.86], [-4.5, 5.65, 7.64], [-7.47, 5.62, 7.62], [-6.02, -2.29, 7.63], [-8.99, 4.69, 8.12], [-0.01, 3.45, 9.41], [-8.99, 4.96, 9.96], [-7.52, -2.58, 10.09], [-1.5, 2.6, 10.07], [-6.0, 5.17, 9.99], [-6.01, 6.9, 10.59], [0.0, 0.0, 11.79], [-6.0, -3.46, 12.4], [-1.5, 4.33, 12.4], [-7.49, -0.87, 12.4], [0.0, 1.73, 12.4], [0.0, 3.46, 13.02], [-6.0, -3.46, 14.24], [0.0, 3.46, 14.85], [-4.5, 6.06, 14.85], [-7.49, 6.06, 14.85], [-6.0, -1.73, 14.85], [0.0, 0.0, 15.46], [-8.99, -1.73, 16.69], [0.0, 0.0, 17.3], [-7.49, -2.6, 17.3], [-1.5, 2.6, 17.3], [-6.0, 5.19, 17.3], [-6.0, -3.46, 17.91], [0.0, 0.0, 19.14], [-6.0, -3.46, 19.75], [-1.5, 4.33, 19.75], [-7.49, -0.87, 19.75], [-8.99, -3.46, 19.75], [-8.99, -1.73, 20.36], [-6.0, -3.46, 21.58], [-8.99, -1.73, 22.2], [-4.5, 6.06, 22.2], [-7.49, -4.33, 22.2], [-6.0, -1.73, 22.2], [-8.99, 5.19, 22.81], [-8.85, -1.77, 24.02], [-8.87, 5.21, 24.64], [-7.38, -2.67, 24.71], [-1.45, 2.63, 24.41], [-6.01, 5.25, 24.84], [-5.94, -3.46, 25.58], [-8.79, -5.11, 26.45], [-6.33, -3.21, 27.52], [-2.39, 4.14, 27.56], [-7.51, -0.93, 26.74], [-0.04, 1.89, 26.86], [-0.22, 3.73, 27.38], [-8.99, 1.22, 6.97], [-2.93, 7.55, 7.86], [-7.5, 0.46, 7.64], [-1.48, 5.62, 7.62], [-0.03, 8.1, 7.63], [-3.0, 4.69, 8.12], [-3.01, 8.64, 9.41], [-2.99, 4.96, 9.96], [-1.53, 7.81, 10.09], [-4.49, -2.59, 10.07], [-0.01, 5.17, 9.99], [-0.01, 6.9, 10.59], [-3.0, 5.19, 11.79], [-8.99, 1.73, 12.4], [-4.5, -0.87, 12.4], [-1.5, -0.87, 12.4], [-3.0, 6.92, 12.4], [-3.0, -1.73, 13.02], [-8.99, 1.73, 14.24], [-3.0, -1.73, 14.85], [-7.49, 0.87, 14.85], [-1.5, 6.06, 14.85], [0.0, 8.65, 14.85], [-3.0, 5.19, 15.46], [-3.0, 8.65, 16.69], [-3.0, 5.19, 17.3], [-1.5, 7.79, 17.3], [-4.5, -2.6, 17.3], [0.0, 5.19, 17.3], [-8.99, 1.73, 17.91], [-3.0, 5.19, 19.14], [-8.99, 1.73, 19.75], [-4.5, -0.87, 19.75], [-1.5, -0.87, 19.75], [-3.0, 6.92, 19.75], [-3.0, 8.65, 20.36], [0.0, 6.92, 21.58], [-3.0, 8.65, 22.2], [-7.49, 0.87, 22.2], [-1.5, 6.06, 22.2], [0.0, 8.65, 22.2], [-3.0, 5.19, 22.85], [-2.97, 8.57, 24.05], [-3.09, 5.34, 24.7], [-1.45, 7.69, 24.63], [-4.45, 7.74, 24.82], [-8.89, -0.02, 24.57], [-8.96, 1.64, 25.3], [-3.19, 5.55, 26.5], [-8.76, 1.43, 27.22], [-4.12, -0.3, 27.32], [-1.67, -0.28, 27.11], [-3.5, 7.42, 27.36], [-1.46, 8.11, 27.33], [-1.43, 3.78, 39.17], [-8.26, -0.67, 38.53], [-1.05, 5.99, 37.39], [-8.82, -0.87, 35.81], [-1.94, 3.6, 34.97], [-8.69, -0.76, 33.44], [-1.77, 3.73, 32.56], [-1.48, 5.87, 31.39], [-2.12, 3.1, 29.91], [-0.06, 4.16, 29.02], [-4.0, 0.81, 39.17], [-1.84, 1.56, 38.53], [-3.62, 3.02, 37.39], [-2.4, 1.36, 35.81], [-4.51, 0.63, 34.97], [-2.24, 1.42, 33.38], [-4.39, 0.63, 32.51], [-4.39, 2.66, 30.83], [-5.03, 0.49, 29.75], [-2.82, 1.11, 28.76], [-0.15, 0.07, 39.17], [-6.98, 6.01, 38.53], [-8.75, -2.91, 37.39], [-7.53, 5.81, 35.81], [-0.65, -0.11, 34.97], [-7.34, 5.82, 33.42], [-0.42, -0.1, 32.56], [-0.23, 2.14, 31.24], [-0.98, 0.02, 29.88], [-7.76, -4.36, 29.22], [-6.57, -2.16, 39.17], [-4.41, -1.41, 38.53], [-6.18, 0.05, 37.39], [-4.97, -1.61, 35.81], [-7.08, -2.34, 34.97], [-4.93, -1.53, 33.43], [-7.06, -2.31, 32.57], [-6.68, -0.09, 31.44], [-7.06, -2.17, 29.84], [-4.83, -1.86, 28.94], [-2.72, 7.49, 39.17], [-0.55, 8.24, 38.53], [-2.33, -0.69, 37.39], [-1.11, 8.04, 35.81], [-3.22, 7.3, 34.97], [-1.02, 8.1, 33.42], [-3.19, 7.45, 32.62], [-3.06, -0.87, 30.89], [-3.15, 7.1, 29.98], [-1.23, 8.12, 28.96], [-7.86, 1.55, 39.17], [-5.69, 2.3, 38.53], [-7.47, 3.76, 37.39], [-6.25, 2.1, 35.81], [-8.36, 1.37, 34.97], [-6.1, 2.13, 33.41], [-8.26, 1.47, 32.5], [-8.15, 3.61, 30.89], [-8.64, 1.32, 29.74], [-6.54, 2.24, 28.88], [-5.29, 4.52, 39.17], [-3.12, 5.27, 38.53], [-4.9, 6.73, 37.39], [-3.68, 5.07, 35.81], [-5.79, 4.34, 34.97], [-3.54, 5.15, 33.41], [-5.61, 4.33, 32.55], [-5.37, 6.59, 31.27], [-6.04, 4.42, 29.84], [-3.66, 4.85, 29.43]], "largest_force_eV_per_A": 0.066}, "notes_on_the_results": {"warnings": ["The joined cell has rearranged, moving an atom of O in Cu₂O by 1.7 Å, and another search could end elsewhere.", "The crystals have begun to react or mix, and the values include that. These atoms have lost at least half of their shortest bonds to their own crystal, and are bonded to the other: 2 Cu of Cu₂O (from O to Si).", "Alone, the slab of Cu₂O has rearranged, moving an atom of Cu by 1.2 Å. Its bare levels are that slab's, and the work is measured against it."]}, "run_times": ["structure search with the learned potential PET-MAD and D3 (232 atoms): 549 s on 16 vCPUs (Intel Xeon).", "r²SCAN+rVV10 potentials and edges of a bulk crystal in our DFT code (6 atoms): 6 s on 16 vCPUs (AMD EPYC).", "HSE06 band edges of a bulk crystal in our DFT code (6 atoms): 9 s on 16 vCPUs (AMD EPYC).", "r²SCAN+rVV10 relaxation of a slab in our DFT code, 7 runs (70 to 232 atoms): 62 to 1,403 s each on 16 vCPUs (Intel Xeon).", "r²SCAN+rVV10 single point of a slab in our DFT code, 3 runs (232 atoms): 531 to 679 s each on 60 vCPUs (Intel Xeon).", "r²SCAN+rVV10 single point of a slab in our DFT code, 4 runs (70 to 162 atoms): 58 to 829 s each on 16 vCPUs (Intel Xeon)."]}